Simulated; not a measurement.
{"title": "Diffusion of Rh through Ni₃Si, as an interstitial", "series": ["Guests in Ni₃Si, between the sites", "Rh in silicides, between the sites"], "method": "Plane-wave PAW DFT in our DFT code, in a neutral periodic cell of the ideal crystal, of fixed size, at 0 K, with no zero-point energy or spin–orbit coupling. The learned potential PET-MAD-S 1.6 proposed starting structures, and gives none of the values. r²SCAN relaxed them with quicker settings: a 2×2×2 k-mesh, a smearing of 0.2 eV, coarser grids, larger cores for a host's late metals, and plane waves that fade out around 390 eV. r²SCAN's energies are single points at those structures, on a 7×7×7 mesh (interpolated from a coarser one) with that cutoff at 510 eV and a search for lower electronic and magnetic states, and are extrapolated from a smearing of 0.1 eV to none. PBEsol, RPBE and optB86b-vdW gave single points on the coarse mesh, with spin only where r²SCAN has moments and with those structures stretched to each one's own lattice, and take r²SCAN's correction for the mesh.", "search": "The potential found 11 forms and tried 76 paths between them. r²SCAN then made 25 relaxations, screened the saddles that could matter by single points, and made 18 climbing-image elastic bands, from bent starts. No saddle's vibrations were calculated. The search lets the guest push out a host atom that stays near, but adds no other defect to the ideal crystal. This is diffusion through the perfect lattice, while in a real film grain boundaries are often much faster.", "definitions": "The migration barrier is the highest saddle of the lowest path found on which the guest can travel without end, over the defect's lowest form. The highest saddle over the guest's own element is the solution energy plus the barrier. The guest comes from face-centred cubic Rh. A relaxation volume is by how much the defect would swell a free crystal, and directions are on the conventional cell's three axes.", "known_errors": "Interstitials' barriers in compounds haven't been checked against measurements. In tests, a final mesh 1.6 times as dense moved 9 barriers by 0.01 eV on average (0.4% of their size, and 0.03 eV at most), and 21 vacancies' formation energies by 0.03 eV on average (1.4% of their size, and 0.13 eV at most). Cells of twice the size moved 14 barriers by 0.09 eV on average (3.0% of their size, and 0.39 eV at most), and 12 vacancies' formation energies by 0.07 eV on average (2.3% of their size, and 0.29 eV at most). VASP in our DFT code's place moved 7 barriers by 0.01 eV on average (0.3% of their size, and 0.02 eV at most), and 4 vacancies' formation energies by 0.01 eV on average (0.3% of their size, and 0.02 eV at most). The search can miss a lower path or form. Of 53 routes that a test searched again, twice as hard and with other potentials, 4 ended with a saddle or a resting form over 0.1 eV lower, and 2 with one that much higher, by up to 23% of the barrier. ", "host": {"name": "Ni₃Si", "structure": "Cu₃Au type", "space_group": "Pm-3m (221)", "r²SCAN lattice constants, Å": [3.464, 3.464, 3.464], "r²SCAN bulk modulus, GPa": 240, "supercell": "108 sites, at least 10.39 Å from their images", "formation energy, eV per atom": {"r²SCAN": -0.43, "PBEsol": -0.53, "RPBE": -0.43, "optB86b-vdW": -0.45}, "r²SCAN mean Bader charges, e": {"Ni": -0.16, "Si": 0.47}, "r²SCAN chemical potentials, in eV from the pure elements'": {"Ni-rich": {"Ni": 0.0, "Si": -1.74}, "Si-rich": {"Ni": -0.58, "Si": 0.0}}}, "values": {"migration barrier, eV": {"r²SCAN": 1.35, "PBEsol": 1.33, "RPBE": 1.09, "optB86b-vdW": 1.19}, "solution energy, eV": {"r²SCAN": 3.75, "PBEsol": 3.76, "RPBE": 3.19, "optB86b-vdW": 3.41}, "highest saddle over the guest's own element, eV": {"r²SCAN": 5.1, "PBEsol": 5.09, "RPBE": 4.28, "optB86b-vdW": 4.6}, "directions": "That barrier is for travel within the (0 1 0) plane or any equivalent.", "migration barrier in all three dimensions, eV": {"r²SCAN": 1.48, "PBEsol": 1.47, "RPBE": 1.28, "optB86b-vdW": 1.35}, "agreement": "r²SCAN, PBEsol, RPBE and optB86b-vdW put the migration barrier from 1.09 to 1.35 eV, a spread of 19% of r²SCAN's value."}, "rates": {"about": "Each is log₁₀ of a rate in s⁻¹, as ν exp(−E/kT) with that functional's energy. ν is 2 THz, the frequency in a sine-shaped well of the limiting hop's r²SCAN height, length and mass. That leaves out the entropy and the number of equivalent hops, which can add two or more decades, and an error of 0.1 eV is 0.75 decades at 400 °C.", "one interstitial's passages over the highest saddle": {"100 °C": {"r²SCAN": -6.0, "PBEsol": -5.7, "RPBE": -2.4, "optB86b-vdW": -3.8}, "400 °C": {"r²SCAN": 2.2, "PBEsol": 2.3, "RPBE": 4.2, "optB86b-vdW": 3.4}, "800 °C": {"r²SCAN": 5.9, "PBEsol": 6.0, "RPBE": 7.2, "optB86b-vdW": 6.7}}}, "the lowest form, in r²SCAN": {"form": "The guest is on a site of Ni, 0.07 Å from its centre. Empty or shared site: Ni (2.4 Å from the guest). An atom of Ni (2.6 Å from the guest) lies off the sites, 2.04 Å from an atom of Ni. An atom of Ni (2.6 Å from the guest) lies off the sites, 2.04 Å from an atom of Ni.", "guest's nearest atoms' distances, Å": {"Si": [2.51, 2.51, 2.52, 2.52], "Ni": [2.54, 2.54, 2.55, 2.55, 2.55, 2.56, 2.56, 2.61, 2.62]}, "guest's Bader charge, e": -0.47, "guest's Bader volume, Å³": 14.2, "guest's moment, μB": 0.07, "relaxation volume, Å³": 22.8, "atoms around the guest (x y z from it, Å)": "Si 1.74 1.81 -0.07; Si -1.75 1.81 -0.07; Si 1.84 -1.69 -0.30; Si -1.84 -1.69 -0.30; Ni 0.00 -1.71 -1.88; Ni 0.00 1.85 1.75; Ni 0.00 1.79 -1.82; Ni 1.75 0.05 -1.85; Ni -1.75 0.06 -1.85; Ni 1.85 0.33 1.73; Ni -1.85 0.33 1.74; Ni -1.02 -1.71 1.70; Ni 1.02 -1.71 1.70; Ni 0.00 -3.36 0.00; Ni 0.00 -0.02 3.38; Ni 3.47 0.06 -0.06; Ni -3.47 0.06 -0.06; Ni 0.00 3.49 -0.05"}, "the highest saddle, in r²SCAN": {"on a hop in which": "the guest moves 2.07 Å, an atom of Ni moves 1.87 Å, an atom of Ni moves 1.87 Å, an atom of Ni moves 1.31 Å and an atom of Ni moves 1.31 Å", "guest's nearest atoms' distances, Å": {"Ni": [2.19, 2.19, 2.39, 2.39, 2.56, 2.56], "Si": [2.22, 2.22]}, "guest's Bader charge, e": -1.09, "guest's Bader volume, Å³": 15.4, "guest's moment, μB": 0.0, "relaxation volume, Å³": 26.3, "atoms around the guest (x y z from it, Å)": "Ni 2.13 -0.48 0.00; Ni -0.48 2.13 0.00; Si -0.54 -0.54 -2.08; Si -0.54 -0.54 2.08; Ni -0.54 -2.33 0.00; Ni -2.33 -0.53 0.00; Ni 1.34 1.34 -1.73; Ni 1.34 1.34 1.73; Ni 1.28 -2.13 1.70; Ni 1.28 -2.13 -1.70; Ni -2.13 1.28 1.70; Ni -2.13 1.28 -1.70; Ni 3.14 1.50 0.00; Ni 1.50 3.14 0.00"}, "path": {"about": "Energies here are r²SCAN's with the quicker settings, over form A, which is the lowest with the final ones. These hops can be repeated without end, and each round advances the guest by 2.45 Å along [1 0 1] on average.", "forms": {"A": {"energy, eV": 0.0, "form": "The guest is on a site of Ni, 0.07 Å from its centre. Empty or shared site: Ni (2.4 Å from the guest). An atom of Ni (2.6 Å from the guest) lies off the sites, 2.04 Å from an atom of Ni. An atom of Ni (2.6 Å from the guest) lies off the sites, 2.04 Å from an atom of Ni."}, "B": {"energy, eV": 0.13, "form": "The guest is on a site of Ni, 0.04 Å from its centre. Empty or shared site: Ni (3.4 Å from the guest). An atom of Ni (2.5 Å from the guest) lies off the sites, 2.02 Å from an atom of Ni. An atom of Ni (4.5 Å from the guest) lies off the sites, 2.02 Å from an atom of Ni."}, "C": {"energy, eV": 0.36, "form": "The guest is on a site of Ni, 0.04 Å from its centre. Empty or shared site: Ni (3.5 Å from the guest). An atom of Ni (3.7 Å from the guest) lies off the sites, 2.03 Å from an atom of Ni. An atom of Ni (3.7 Å from the guest) lies off the sites, 2.03 Å from an atom of Ni."}, "D": {"energy, eV": 0.54, "form": "The guest is on a site of Ni, 0.35 Å from its centre. Empty or shared site: Ni (2.8 Å from the guest). An atom of Ni (2.3 Å from the guest) lies off the sites, 2.02 Å from an atom of Ni. An atom of Ni (3.5 Å from the guest) lies off the sites, 2.02 Å from an atom of Ni."}}, "hops": [{"from": "B", "to": "C", "in which": "an atom of Ni moves 1.62 Å and an atom of Ni moves 1.59 Å", "top, eV": 0.74}, {"from": "C", "to": "B", "in which": "an atom of Ni moves 1.62 Å and an atom of Ni moves 1.59 Å", "top, eV": 0.74}, {"from": "B", "to": "D", "in which": "an atom of Ni moves 1.02 Å", "top, eV": 0.59}, {"from": "D", "to": "D", "in which": "the guest moves 2.07 Å, an atom of Ni moves 1.87 Å, an atom of Ni moves 1.87 Å, an atom of Ni moves 1.31 Å and an atom of Ni moves 1.31 Å", "top, eV": 1.38}, {"from": "D", "to": "B", "in which": "an atom of Ni moves 1.02 Å", "top, eV": 0.59}]}, "run_times": ["r²SCAN relaxation of the perfect supercell, in our DFT code (108 atoms): 38 s on 16 vCPUs (AMD EPYC).", "r²SCAN single points at the full cutoff, on the fine mesh with a search for lower electronic states, and on the coarse mesh, in our DFT code, 4 runs (108 to 109 atoms): 75 to 89 s each on one H100.", "single points in PBEsol, RPBE, optB86b-vdW, in our DFT code, 2 runs (108 to 109 atoms): 28 to 46 s each on one H100.", "relaxations of a reference crystal or molecule in each functional, in our DFT code, 8 runs (1 to 8 atoms): 6 to 20 s each on 8 vCPUs (AMD EPYC).", "a search for forms and paths with the learned potential PET-MAD-S 1.6, which only proposes structures (109 atoms): 2,721 s on 8 vCPUs (AMD EPYC).", "a stretch of the search for the lowest path, which is many r²SCAN relaxations and elastic bands, in our DFT code (109 atoms): 1,088 s on one H100."]}